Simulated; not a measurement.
{"film": "amorphous InGaZnO₄ (cooled at 270 K/ps)", "defect": "one added O", "series": "Added O atoms in amorphous InGaZnO₄ (cooled at 270 K/ps), from site to site", "method": "Plane-wave PAW DFT in our DFT code, at the one k-point (¼, ¼, ¼) and at the film's own fixed lattice. r²SCAN found the structures, with the middle of a smooth cutoff at 330 eV in the searches and then at 540 eV. HSE06, DD-PBE0 and HISS are single points at those structures, at 510 eV. DD-PBE0 has 1/ε∞ = 0.279 of exact exchange, by the film's calculated ε∞, and HISS is a double range-separated hybrid. An even number of electrons was relaxed without spin, and then tested for a lower magnetic state in r²SCAN, but in the hybrids only at a peroxide's saddles with a narrow gap. \"HSE06, relaxed\" is no single point, but has each structure converged again in HSE06. At each charge DFT relaxed starting structures about the site. Where a first round of those gave a form of the wanted sort, with an even number of electrons, a learned potential proposed more. The lowest form of that sort was taken, which needn't be the lowest in the cell. Where hops were searched, it then settled, step by step, into any lower minimum that it reaches with its charge kept, either over less than 0.2 eV or, if that minimum is no hop away, by a way no higher than its lowest hop. The film wasn't annealed about it. At −2 the added O is an oxide ion like the rest, and is taken to be the one that is left over when all O are matched to the perfect film's sites by the least movement. At 0 two O are bonded, as a peroxide. The first starts lay within about 3.5 Å of the chosen O, and were followed wherever they relaxed to. The charge −1, which has one hole within 4.2 Å of the added O, was searched from their forms. A single hole counts as trapped if two atoms have at least 0.45 of its spin in r²SCAN, by Hirshfeld's moments. r²SCAN tends to spread a hole, and to distort the film too little about it. It may find none where a hybrid would, and the hybrids' single points may bind one too weakly. That, or a missed form, would make the correlation energy U too low. So a hole was also relaxed in HSE06 directly, with the metals pushed back from one O near the defect, and the spin set there. It began from r²SCAN's lowest minimum, or from the form with no hole, and r²SCAN's starts may include its result. In \"HSE06, relaxed\", levels and comparisons between sites take the lower of the two forms, unless that hole went over 4.2 Å away. Where it's over 0.1 eV the lower, those comparisons leave out the other methods' values that involve this charge, as a film's means always do. They leave out those values in every method where HSE06's hole didn't stay at the defect, and r²SCAN's lies over 0.2 eV above one that spread or went elsewhere. A hop moves the defect by over 1.5 Å, or changes which anions are bonded to each other. It keeps its charge all the way, and in r²SCAN has a barrier back of at least 0.15 eV. Ways on which the charge leaves for a band weren't aimed at, and don't count. An oxide ion often moves by pushing on the next, so any O within 3 Å of it may make that move. But where the spare's own place moves no more than 1.5 Å, it's called a rearrangement, and isn't ranked among the ion's hops. A peroxide's paths were searched without spin, so a lower one on which its two holes part would be missed. A hop's barrier is r²SCAN's highest saddle over the start, with no zero-point energy or correction for images. Where it has several, those within 0.1 eV of that one were tested too, and some lower ones, as where its prefactor is large. So was every saddle at which a peroxide's bond is over 1.6 Å long, or shared with a third O, as the hybrids raise those. Its rate adds the waiting time over any of them that lengthens the wait by a quarter or more in some method. An untested one may still be the slowest. A rate is along that one way, and counts no time in any minimum but the start. A hop's end may fall further. A single hop may be undone, so these aren't the activation energies of diffusion. Climbing-image nudged elastic bands (NEBs) ran towards the likeliest neighbouring minima. A saddle was sought at each hump, and any that converged was relaxed down both sides, until saddles, or NEBs with no hump, joined the two ends, or a few rounds had run. The lowest hops found are given, with each sort of end in turn. Rates are from harmonic transition-state theory with quantum modes and no thermal expansion, times Skodje and Truhlar's tunnelling factor for a parabolic barrier. A prefactor is one saddle's rate divided by exp(−barrier/kT), so it includes the zero-point energy, which the barrier leaves out. Every method's rate has r²SCAN's prefactor, in which any other mode within 15 cm⁻¹ of zero counts as 15. The modes are the whole cell's, at the lower cutoff. Structures and charges are r²SCAN's. A way that was still unjoined after a few rounds of NEBs was dropped, unless those put it under every joined hop, in which case more were run. In, Ga and Zn count as bonded to O, F or N within 2.65, 2.35 and 2.5 Å, and to Cl within 0.35 more. Two anions are bonded within 2.1 Å, or 2.3 with Cl. A metal's count of O leaves out an added O₂. Its bond to O is broken or made if it passes that length by 0.15 Å on both sides.", "film's_making": "The film is modelled by 8 cubic, periodic and stoichiometric cells of 168 atoms, with no surface and no hydrogen of their own. A learned potential cooled each from a melt, at 270 K/ps from 1,900 to 700 K, at no pressure. r²SCAN relaxed the cells to zero pressure, though a cube keeps a shear stress of about 1 GPa, and aged them: it put a vacancy (neutral, and +2) or a proton at each O, or a hydride beside each metal atom, relaxed, undid that and relaxed again, and kept any form that was over 0.04 eV lower with no O–O or metal–metal bond. A wider search can still find lower ones. A sputtered or ALD film isn't made so, and its structure may differ.", "known_errors": "At 14 sites of seven such defects in two compositions, r²SCAN's search was repeated with about twice the starts and paths. Two, of F and Cl in an O's place, found lower starts and hadn't ended. Of the others' 14 lowest barriers, eight stayed within 0.05 eV, and six fell, by 3 to 23%, so a lower hop is often missed. Converged again in cells four times as large, in r²SCAN at the lower cutoff, 13 barriers moved by 0.06 eV (root mean square; 4% of their mean), and one of them by about 20%. Another, which moves 26 atoms, didn't converge there. At the same structures, 94 r²SCAN barriers, none of them O₂'s, differed in VASP by 0.05 eV (root mean square; 4% of their mean), and the oxide ion's by 9%. Against the RPA at the same structures, 131 barriers of F, Cl, N₂ and the oxide ion differed by 8% in r²SCAN, 4% in HSE06, 5% in DD-PBE0 and 14% in HISS (root mean squares, over their mean of 1.3 eV). But 31 of a peroxide were on average 5% under the RPA's in r²SCAN, and 28% over it in HSE06, 33% in DD-PBE0 and 55% in HISS. These defects' prefactors weren't tested, and nor was the harmonic approximation.", "lab_check": "We know of no measured barrier or rate that is surely this defect's, so these values are unchecked.", "cell": {"atoms": "In24 Ga24 Zn24 O96", "side_Å": 12.91, "film's_density_g/cm³": 5.75}, "site": "cell 6, site 80, an O that was chosen at random, apart from its cell's others", "charges": [{"charge": "−2", "start": {"it_is": "an oxide ion", "its_anions": [{"atom": "O", "its_metals_(and_how_many_O_each_has)": "Ga at 2.08 Å (5 O), Zn at 2.11 Å (5 O), In at 2.19 Å (6 O), In at 2.23 Å (5 O)", "Bader_charge_e": -1.31}]}, "other_charges'_lowest_forms,_with_electrons_at_the_conduction_edge": {"0": {"away_Å": 5.3, "over_this_start,_with_that_move_but_no_barrier_eV": {"r²SCAN": 1.49, "HSE06": 1.85, "DD-PBE0": 2.7, "HISS": 2.7, "HSE06, relaxed": 1.97}}, "−1": {"away_Å": 0.1, "over_this_start,_with_that_move_but_no_barrier_eV": {"r²SCAN": 0.88, "HSE06": 1.51, "DD-PBE0": 1.99, "HISS": 2.13, "HSE06, relaxed": 1.41}}}, "search": "22 relaxations at neighbouring places, 21 NEBs and 21 saddles, some of which may be the same", "hops": [{"hop": "the spare oxide ion moves on", "the_spare's_place_moves,_whichever_O_takes_it,_by_Å": 3.27, "saddles_on_the_way": 3, "film's_change": {"furthest_move": "O by 2.22 Å", "move_over_0.5_Å": "9 O, 3 Zn, 2 In and 1 Ga", "bonds_broken": "4 In–O, 2 Ga–O and 5 Zn–O", "bonds_made": "7 In–O and 6 Zn–O"}, "saddle": {"its_unstable_mode_moves_most": "O", "moving_O's_metals": "Zn at 1.96 Å (5 O), In at 2.02 Å (4 O), In at 2.20 Å (5 O)", "imaginary_wavenumber_cm⁻¹": 84}, "end": {"it_is": "an oxide ion", "its_anions": [{"atom": "O", "its_metals_(and_how_many_O_each_has)": "Ga at 1.99 Å (5 O), In at 2.09 Å (6 O), Zn at 2.21 Å (5 O), In at 2.28 Å (6 O)", "Bader_charge_e": -1.29}]}, "end_over_the_start_eV": {"r²SCAN": 0.77, "HSE06": 0.87, "DD-PBE0": 0.9, "HISS": 1.01, "HSE06, relaxed": 0.91}, "barrier_eV": {"r²SCAN": 1.04, "HSE06": 1.04, "DD-PBE0": 1.04, "HSE06, relaxed": 1.05}, "barrier's_range_across_methods": {"eV": 0.04, "percent_of_their_mean": 4}, "zero-point_change_eV": 0.0, "other_saddles_that_slow_it": [{"over_r²SCAN's_highest_eV": {"r²SCAN": -0.01, "HSE06": 0.07, "DD-PBE0": 0.08, "HISS": 0.13}, "imaginary_wavenumber_cm⁻¹": 65, "zero-point_change_eV": -0.04, "prefactor_THz": {"100 °C": 3.1, "250 °C": 2.8, "400 °C": 2.7}}], "rates": {"100 °C": {"prefactor_THz": 2.1, "log10_of_the_rate_per_second": {"r²SCAN": -2.0, "HSE06": -2.6, "DD-PBE0": -2.7, "HISS": -3.8, "HSE06, relaxed": -2.7}, "range_in_decades": 1.8}, "250 °C": {"prefactor_THz": 2.2, "log10_of_the_rate_per_second": {"r²SCAN": 2.1, "HSE06": 1.7, "DD-PBE0": 1.6, "HISS": 0.8, "HSE06, relaxed": 1.5}, "range_in_decades": 1.3}, "400 °C": {"prefactor_THz": 2.2, "log10_of_the_rate_per_second": {"r²SCAN": 4.3, "HSE06": 4.0, "DD-PBE0": 3.9, "HISS": 3.3, "HSE06, relaxed": 3.9}, "range_in_decades": 0.9}}, "notes": ["Its rates count the other saddle given too, while the barrier and the prefactor beside them are those of r²SCAN's highest alone. A height over it is from single points at both saddles, as the search left them, with spin tested only at a narrow gap. Relaxed HSE06 takes HSE06's.", "Much of the cell rearranges on the way, so its barrier and prefactor may depend strongly on the cell's size."]}, {"hop": "the spare oxide ion moves on", "the_spare's_place_moves,_whichever_O_takes_it,_by_Å": 4.04, "saddles_on_the_way": 1, "film's_change": {"furthest_move": "O by 2.24 Å", "move_over_0.5_Å": "8 O, 2 Zn, 1 In and 1 Ga", "bonds_broken": "4 In–O, 2 Ga–O and 2 Zn–O", "bonds_made": "4 In–O and 3 Zn–O"}, "saddle": {"its_unstable_mode_moves_most": "O", "moving_O's_metals": "Ga at 1.83 Å (5 O), Zn at 1.88 Å (4 O), Zn at 2.09 Å (5 O)", "atoms_within_3.5_Å_of_the_moving_O_xyz": "O 0.00 0.00 0.00; Ga 0.24 0.39 -1.77; Zn 0.07 0.14 1.87; Zn -2.09 0.00 -0.06; O -1.58 -0.11 -2.02; O 1.78 1.83 -1.13; O -2.02 1.75 0.88; O 1.48 1.48 2.10; O 1.36 -0.84 -2.57; O 1.33 -1.49 2.29; In 0.95 2.84 0.60; O -2.41 -1.40 1.26; Zn 2.67 -0.03 2.03; In 2.89 -1.39 -1.39", "imaginary_wavenumber_cm⁻¹": 100}, "end": {"it_is": "an oxide ion", "its_anions": [{"atom": "O", "its_metals_(and_how_many_O_each_has)": "Ga at 1.87 Å (4 O), Zn at 1.95 Å (4 O), Zn at 2.28 Å (5 O), In at 2.36 Å (5 O)", "Bader_charge_e": -1.29}]}, "end_over_the_start_eV": {"r²SCAN": 0.35, "HSE06": 0.44, "DD-PBE0": 0.47, "HISS": 0.56, "HSE06, relaxed": 0.46}, "barrier_eV": {"r²SCAN": 1.07, "HSE06": 1.06, "DD-PBE0": 1.08, "HISS": 1.1, "HSE06, relaxed": 1.09}, "barrier's_range_across_methods": {"eV": 0.04, "percent_of_their_mean": 3}, "zero-point_change_eV": -0.02, "rates": {"100 °C": {"prefactor_THz": 1.8, "log10_of_the_rate_per_second": {"r²SCAN": -2.2, "HSE06": -2.1, "DD-PBE0": -2.3, "HISS": -2.6, "HSE06, relaxed": -2.4}, "range_in_decades": 0.5}, "250 °C": {"prefactor_THz": 1.7, "log10_of_the_rate_per_second": {"r²SCAN": 1.9, "HSE06": 2.0, "DD-PBE0": 1.9, "HISS": 1.6, "HSE06, relaxed": 1.8}, "range_in_decades": 0.4}, "400 °C": {"prefactor_THz": 1.6, "log10_of_the_rate_per_second": {"r²SCAN": 4.2, "HSE06": 4.2, "DD-PBE0": 4.2, "HISS": 4.0, "HSE06, relaxed": 4.1}, "range_in_decades": 0.3}}}], "barriers_of_the_other_hops_that_were_found,_in_r²SCAN_at_the_lower_cutoff_eV": [1.31, 1.38], "notes": ["In r²SCAN, another charge's lowest form lies under the top of every hop that was found, so it may sooner change its charge. Doing so in place may take more."]}, {"charge": "0", "start": {"it_is": "a peroxide ion", "bonds": ["O–O at 1.493 Å"], "its_anions": [{"atom": "O", "its_metals_(and_how_many_O_each_has)": "Ga at 1.90 Å (4 O), Ga at 2.04 Å (5 O)", "Bader_charge_e": -0.79}, {"atom": "O", "its_metals_(and_how_many_O_each_has)": "In at 2.31 Å (6 O), Zn at 2.31 Å (5 O), In at 2.63 Å (6 O)", "Bader_charge_e": -0.64}]}, "other_charges'_lowest_forms,_with_electrons_at_the_conduction_edge": {"−1": {"away_Å": 5.3, "over_this_start,_with_that_move_but_no_barrier_eV": {"r²SCAN": -0.61, "HSE06": -0.34, "DD-PBE0": -0.71, "HISS": -0.57, "HSE06, relaxed": -0.55}}, "−2": {"away_Å": 5.3, "over_this_start,_with_that_move_but_no_barrier_eV": {"r²SCAN": -1.49, "HSE06": -1.85, "DD-PBE0": -2.7, "HISS": -2.7, "HSE06, relaxed": -1.97}}}, "search": "36 relaxations at neighbouring places, 20 NEBs and 20 saddles, some of which may be the same", "hops": [{"hop": "the O–O bond passes to another pair of O", "saddles_on_the_way": 3, "film's_change": {"furthest_move": "O by 2.26 Å", "move_over_0.5_Å": "3 O, 2 Zn and 1 Ga", "bonds_broken": "2 In–O, 1 Ga–O and 2 Zn–O", "bonds_made": "1 In–O, 2 Ga–O and 2 Zn–O"}, "saddle": {"its_unstable_mode_moves_most": "O", "bonds": ["O–O at 1.991 Å", "O–O at 1.976 Å"], "its_anions": [{"atom": "O", "its_metals_(and_how_many_O_each_has)": "Ga at 2.02 Å (6 O), Zn at 2.08 Å (5 O), In at 2.16 Å (6 O)", "Bader_charge_e": -0.73}, {"atom": "O", "its_metals_(and_how_many_O_each_has)": "Ga at 1.87 Å (4 O), Zn at 2.09 Å (5 O), In at 2.31 Å (6 O), Zn at 2.44 Å (5 O)", "Bader_charge_e": -1.04}, {"atom": "O", "its_metals_(and_how_many_O_each_has)": "Ga at 1.85 Å (4 O), Ga at 1.98 Å (6 O)", "Bader_charge_e": -1.04}], "moving_O's_metals": "Ga at 2.02 Å (6 O), Zn at 2.08 Å (5 O), In at 2.16 Å (6 O)", "imaginary_wavenumber_cm⁻¹": 254}, "end": {"it_is": "a peroxide ion", "bonds": ["O–O at 1.504 Å"], "its_anions": [{"atom": "O", "its_metals_(and_how_many_O_each_has)": "Zn at 2.01 Å (5 O), Ga at 2.14 Å (5 O), In at 2.18 Å (5 O)", "Bader_charge_e": -0.73}, {"atom": "O", "its_metals_(and_how_many_O_each_has)": "Ga at 1.99 Å (5 O), Zn at 2.40 Å (5 O)", "Bader_charge_e": -0.71}]}, "end_over_the_start_eV": {"r²SCAN": 0.27, "HSE06": 0.18, "DD-PBE0": 0.15, "HISS": 0.05, "HSE06, relaxed": 0.18}, "barrier_eV": {"r²SCAN": 1.06, "HSE06": 1.42, "DD-PBE0": 1.47, "HSE06, relaxed": 1.41}, "barrier's_range_across_methods": {"eV": 0.63, "percent_of_their_mean": 45}, "zero-point_change_eV": 0.0, "rates": {"100 °C": {"prefactor_THz": 2.9, "log10_of_the_rate_per_second": {"r²SCAN": -1.8, "HSE06": -6.7, "DD-PBE0": -7.5, "HISS": -10.3, "HSE06, relaxed": -6.6}, "range_in_decades": 8.5}, "250 °C": {"prefactor_THz": 2.9, "log10_of_the_rate_per_second": {"r²SCAN": 2.3, "HSE06": -1.2, "DD-PBE0": -1.7, "HISS": -3.8, "HSE06, relaxed": -1.1}, "range_in_decades": 6.1}, "400 °C": {"prefactor_THz": 2.9, "log10_of_the_rate_per_second": {"r²SCAN": 4.6, "HSE06": 1.8, "DD-PBE0": 1.4, "HISS": -0.1, "HSE06, relaxed": 1.9}, "range_in_decades": 4.7}}}], "barriers_of_the_other_hops_that_were_found,_in_r²SCAN_at_the_lower_cutoff_eV": [1.06, 1.37, 1.42, 1.44, 1.48, 1.75], "notes": ["In r²SCAN, HSE06, DD-PBE0, HISS and relaxed HSE06, another charge's lowest form lies under the top of every hop that was found, so it may sooner change its charge in a film that has free electrons. Doing so in place may take more."]}], "note_on_the_runs": "A run of rough relaxations has up to four, with the time of all and the steps of the longest.", "run_times": ["rough r²SCAN relaxations of a search, in our DFT code, 15 runs (169 atoms): 368 to 1,368 s each on 4 vCPUs (AMD EPYC, Intel Xeon).", "rough r²SCAN bands, with their saddles and descents, in our DFT code, 41 runs (169 atoms): 303 to 6,051 s each on 4 vCPUs (AMD EPYC, Intel Xeon).", "r²SCAN saddle search and single point, in our DFT code, 3 runs (169 atoms): 203 to 516 s each on 8 vCPUs (AMD EPYC).", "single points in HSE06, DD-PBE0, HISS, with the search for lower states, in our DFT code, 6 runs (169 atoms): 41 to 55 s each on one H100.", "HSE06 saddle search and single point, in our DFT code, 3 runs (169 atoms): 31 to 40 s each on one H100.", "r²SCAN relaxation and single point, in our DFT code, 3 runs (169 atoms): 182 to 400 s each on 8 vCPUs (AMD EPYC, Intel Xeon).", "HSE06 relaxation and single point, in our DFT code, 3 runs (169 atoms): 23 to 30 s each on one H100.", "the whole cell's rough r²SCAN force constants, by finite differences, in our DFT code, 6 runs (169 atoms): 193 to 221 s each on one H100.", "single points in r²SCAN, HSE06, DD-PBE0, HISS, with the search for lower states, in our DFT code, 2 runs (169 atoms): 40 to 42 s each on one H100."]}